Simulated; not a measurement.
{"formula": "InAl2B28", "space_group": "P1", "property": "relaxed structure and formation energy", "method": {"name": "r²SCAN", "program": "dft", "known_error": "On alloys and other crystals with few anions or none in our tests, it missed measured formation enthalpies by 0.05 eV per atom and volumes by 1.5% on average. Its competing phases and elements may have used one too. Put on one zero, their energies agreed within 0.13 meV per atom in nine of ten, but about one magnetic run in fifty ended in another state."}, "notes": ["A learned potential took the relaxation's first steps, and DFT finished it. No distortion of lower symmetry was looked for, except any that an order of spins or orbitals brings, so the crystal may be unstable against one.", "The hull is built from a list of measured and predicted phases of these elements, in the same method. Most of those were relaxed by a learned potential and then loosely by DFT, which in a few left the potential's cell as it was.", "The states at the Fermi level are averaged over about 0.1 eV.", "A label such as In1 counts that element's sites, in the structure's order.", "Our list of phases has no other structure of this formula, so none was compared."], "values": {"formation_energy_eV_per_atom": -0.016, "energy_above_hull_meV_per_atom": 9, "cohesive_energy_eV_per_atom": 5.92, "band_gap_eV": 0.0, "states_at_fermi_level_per_eV_per_atom": 0.05, "unenhanced_sommerfeld_coefficient_mJ_per_K2_per_mol_of_atoms": 0.12, "density_g_per_cm3": 3.17, "volume_Å3_per_atom": 7.98, "magnetic_order": "none", "dimensions_of_bonding": 3, "is_polar": true, "nearest_neighbours_Å": {"B–B": 1.73, "Al–B": 2.06, "In–B": 2.37}, "neighbours": {"In1 and In2": "16 B at 2.37 to 2.94 Å [2 more B at 3.04 to 3.08 Å]", "Al1 and Al3": "14 B at 2.06 to 2.64 Å [more B from 3.04 Å]", "Al2": "12 B at 2.06 to 2.50 Å [2 more B at 2.74 Å]", "Al4": "10 B (8 at 2.17 to 2.36 and 2 at 2.72 to 2.74 Å) [2 more B at 3.08 to 3.11 Å]", "B1, B4, B8, B9, B15, B17, B19, B26, B41, B43, B53 and B55": "6 B at 1.73 to 1.87 Å and 1 In at 2.57 to 2.74 Å", "B2, B5, B6, B10, B20, B23, B24, B38, B44 and B48": "6 B at 1.74 to 1.86 Å and 1 Al at 2.27 to 2.52 Å", "B3, B18, B39 and B54": "6 B at 1.76 to 1.87 Å and 2 In at 2.69 to 2.94 Å", "B7, B25, B31, B32, B37, B47 and B50": "6 B at 1.74 to 1.85 Å, 1 Al at 2.35 to 2.62 Å and 1 In at 2.75 to 2.91 Å", "B11, B22, B35 and B45": "6 B at 1.77 to 1.84 Å and 2 Al at 2.31 to 2.53 Å", "B12, B21, B36 and B46": "6 B at 1.76 to 1.84 Å and 1 Al at 2.18 to 2.23 Å", "B13 and B27": "4 B (3 at 1.75 to 1.81 and 1 at 2.08 Å) and 2 Al at 2.06 to 2.09 Å", "B14 and B56": "6 B at 1.77 to 1.89 Å and 1 Al at 2.72 to 2.74 Å", "B16 and B28": "4 B (3 at 1.73 to 1.79 and 1 at 2.12 Å), 1 Al at 2.06 Å and 1 In at 2.37 Å", "B29 and B42": "4 B (3 at 1.76 to 1.82 and 1 at 2.10 Å), 2 Al at 2.12 to 2.13 Å and 1 In at 2.49 to 2.50 Å", "B30 and B51": "6 B at 1.77 to 1.83 Å and 2 Al (1 at 2.23 to 2.24 and 1 at 2.64 Å)", "B33 and B40": "4 B at 1.73 to 2.01 Å and 2 Al at 2.12 to 2.19 Å", "B34 and B49": "6 B at 1.73 to 1.89 Å", "B52": "6 B at 1.78 to 1.82 Å, 1 Al at 2.34 Å and 1 In at 2.92 Å"}, "shortest_distances_of_other_pairs_Å": {"Al–Al": 3.09, "In–Al": 3.6, "In–In": 3.67}, "lowest_mixture_of_other_formulas": [{"formula": "Al3B28", "space_group": "P1", "share_of_atoms": 0.667, "formation_energy_eV_per_atom": -0.039, "structure_is_by_analogy": true}, {"formula": "B", "share_of_atoms": 0.301}, {"formula": "In", "share_of_atoms": 0.032}], "energy_above_that_mixture_meV_per_atom": 9}, "structure": {"cell": {"a": 7.203, "b": 7.225, "c": 10.982, "alpha": 102.82, "beta": 101.19, "gamma": 111.35}, "sites": [["In", "1a", -0.0013, -0.006, -0.0028], ["In", "1a", 0.2043, 0.4801, 0.2728], ["Al", "1a", 0.5581, 0.1809, 0.6183], ["Al", "1a", 0.582, 0.4682, 0.8856], ["Al", "1a", 0.6125, 0.7595, 0.1487], ["Al", "1a", 0.9376, 0.5206, 0.5781], ["B", "1a", 0.1923, 0.25, 0.433], ["B", "1a", 0.194, 0.5948, 0.7739], ["B", "1a", 0.1925, 0.0937, 0.274], ["B", "1a", 0.1956, 0.7522, 0.9312], ["B", "1a", 0.2139, 0.1076, 0.5481], ["B", "1a", 0.2155, 0.3562, 0.7977], ["B", "1a", 0.2172, 0.6083, 0.0472], ["B", "1a", 0.2223, 0.8642, 0.299], ["B", "1a", 0.23, 0.3664, 0.9651], ["B", "1a", 0.2355, 0.8709, 0.4667], ["B", "1a", 0.3482, 0.6053, 0.9265], ["B", "1a", 0.3526, 0.1111, 0.4241], ["B", "1a", 0.3624, 0.2737, 0.708], ["B", "1a", 0.3626, 0.6733, 0.6777], ["B", "1a", 0.3667, 0.5182, 0.5238], ["B", "1a", 0.3635, 0.7775, 0.2087], ["B", "1a", 0.3697, 0.0158, 0.0238], ["B", "1a", 0.371, 0.1768, 0.1834], ["B", "1a", 0.3994, 0.2822, 0.0499], ["B", "1a", 0.4024, 0.7863, 0.5499], ["B", "1a", 0.5047, 0.0149, 0.179], ["B", "1a", 0.5061, 0.5133, 0.6769], ["B", "1a", 0.5546, 0.1848, 0.9674], ["B", "1a", 0.5582, 0.9361, 0.7193], ["B", "1a", 0.5583, 0.436, 0.2187], ["B", "1a", 0.564, 0.6933, 0.4705], ["B", "1a", 0.5624, 0.1729, 0.8075], ["B", "1a", 0.5671, 0.6742, 0.3112], ["B", "1a", 0.6186, 0.7804, 0.9589], ["B", "1a", 0.6228, 0.5216, 0.5492], ["B", "1a", 0.6224, 0.7661, 0.7973], ["B", "1a", 0.6263, 0.0199, 0.0499], ["B", "1a", 0.6277, 0.2836, 0.459], ["B", "1a", 0.6301, 0.2682, 0.3001], ["B", "1a", 0.679, 0.4395, 0.092], ["B", "1a", 0.6836, 0.9453, 0.5893], ["B", "1a", 0.7844, 0.1704, 0.2189], ["B", "1a", 0.7872, 0.6776, 0.7178], ["B", "1a", 0.8169, 0.2783, 0.085], ["B", "1a", 0.8206, 0.1857, 0.5561], ["B", "1a", 0.8186, 0.4379, 0.2442], ["B", "1a", 0.822, 0.6792, 0.0601], ["B", "1a", 0.8182, 0.9417, 0.7443], ["B", "1a", 0.8214, 0.7851, 0.5883], ["B", "1a", 0.8333, 0.3493, 0.8393], ["B", "1a", 0.8347, 0.849, 0.3457], ["B", "1a", 0.9512, 0.0866, 0.3031], ["B", "1a", 0.9566, 0.592, 0.8019], ["B", "1a", 0.9648, 0.098, 0.4694], ["B", "1a", 0.9677, 0.5943, 0.9684], ["B", "1a", 0.9678, 0.3475, 0.7208], ["B", "1a", 0.9702, 0.8477, 0.2231], ["B", "1a", 0.9898, 0.2055, 0.8338], ["B", "1a", 0.9903, 0.3639, 0.992], ["B", "1a", 0.9933, 0.7065, 0.3371], ["B", "1a", 0.9957, 0.8597, 0.495]], "relaxed_in": "r²SCAN", "before_relaxation": {"source": "a guess, made by putting other elements into another crystal's structure, and relaxing or resizing it with learned potentials", "space_group": "P1", "cell": {"a": 7.218, "b": 7.238, "c": 10.976, "alpha": 102.88, "beta": 101.1, "gamma": 111.08}, "sites": [["In", "1a", 0, 0, 0], ["In", "1a", 0.2059, 0.4749, 0.2697], ["Al", "1a", 0.5425, 0.1572, 0.6109], ["Al", "1a", 0.577, 0.4648, 0.8856], ["Al", "1a", 0.6256, 0.7796, 0.1558], ["Al", "1a", 0.9296, 0.5123, 0.5793], ["B", "1a", 0.1917, 0.25, 0.4328], ["B", "1a", 0.1934, 0.5942, 0.7733], ["B", "1a", 0.1942, 0.0913, 0.2735], ["B", "1a", 0.1946, 0.7522, 0.9314], ["B", "1a", 0.2125, 0.1062, 0.5467], ["B", "1a", 0.2165, 0.3579, 0.7983], ["B", "1a", 0.2176, 0.6089, 0.0477], ["B", "1a", 0.2221, 0.8611, 0.2988], ["B", "1a", 0.2305, 0.3687, 0.9665], ["B", "1a", 0.2326, 0.8669, 0.4655], ["B", "1a", 0.3462, 0.6044, 0.9264], ["B", "1a", 0.3476, 0.1067, 0.4232], ["B", "1a", 0.363, 0.2739, 0.7066], ["B", "1a", 0.3645, 0.675, 0.6788], ["B", "1a", 0.3681, 0.5172, 0.5242], ["B", "1a", 0.3681, 0.7789, 0.2101], ["B", "1a", 0.3699, 0.0172, 0.0223], ["B", "1a", 0.3731, 0.1771, 0.1847], ["B", "1a", 0.3998, 0.2844, 0.0511], ["B", "1a", 0.4013, 0.7832, 0.5494], ["B", "1a", 0.5064, 0.0171, 0.1787], ["B", "1a", 0.5056, 0.5139, 0.6779], ["B", "1a", 0.5556, 0.1867, 0.9675], ["B", "1a", 0.5591, 0.9345, 0.7188], ["B", "1a", 0.5596, 0.4369, 0.2193], ["B", "1a", 0.5646, 0.6927, 0.47], ["B", "1a", 0.5658, 0.1734, 0.8072], ["B", "1a", 0.5683, 0.6784, 0.3109], ["B", "1a", 0.6149, 0.7774, 0.9595], ["B", "1a", 0.6229, 0.522, 0.5498], ["B", "1a", 0.6229, 0.7662, 0.7974], ["B", "1a", 0.6254, 0.0205, 0.0489], ["B", "1a", 0.6246, 0.2791, 0.4599], ["B", "1a", 0.6297, 0.2678, 0.3007], ["B", "1a", 0.676, 0.4384, 0.0915], ["B", "1a", 0.6828, 0.941, 0.5904], ["B", "1a", 0.7841, 0.1708, 0.2179], ["B", "1a", 0.7865, 0.6759, 0.7176], ["B", "1a", 0.8154, 0.2789, 0.0845], ["B", "1a", 0.8164, 0.1824, 0.5562], ["B", "1a", 0.8174, 0.4378, 0.2443], ["B", "1a", 0.8175, 0.6773, 0.0598], ["B", "1a", 0.8186, 0.9404, 0.7445], ["B", "1a", 0.8206, 0.7834, 0.5869], ["B", "1a", 0.8348, 0.3514, 0.8407], ["B", "1a", 0.8382, 0.8505, 0.3462], ["B", "1a", 0.9521, 0.0868, 0.3026], ["B", "1a", 0.9556, 0.5912, 0.8019], ["B", "1a", 0.9647, 0.0969, 0.47], ["B", "1a", 0.9678, 0.5962, 0.9688], ["B", "1a", 0.9693, 0.3481, 0.722], ["B", "1a", 0.9718, 0.8481, 0.2229], ["B", "1a", 0.9914, 0.2058, 0.8339], ["B", "1a", 0.9908, 0.3666, 0.9932], ["B", "1a", 0.9932, 0.7048, 0.336], ["B", "1a", 0.9946, 0.8598, 0.4946]]}}, "notes_on_the_results": {"notes": ["The formation energy is relative to tetragonal In, fcc Al and α-rhombohedral B.", "The relaxed crystal is itself among the listed phases, one built by analogy with a form of MgAl₂B₂₈.", "No moments survive from a start with parallel spins.", "Its Fermi level lies about 0.5 eV above a gap of about 0.5 eV, with 2 electrons between them for every 62 atoms."]}, "run_times": {"relaxation_and_ground_state": ["The learned potential PET-MAD, first guess at the structure, which DFT may not use (62 atoms): 17 s on 4 vCPUs (AMD EPYC).", "r²SCAN single point, 4 runs (62 atoms): from 28 s (24 k-points, spin-polarised) to 93 s (192 k-points) on 16 vCPUs (AMD EPYC), summing to 3.5 min.", "r²SCAN relaxation (62 atoms, 100 k-points, 6 steps): 1.7 min on 16 vCPUs (AMD EPYC).", "r²SCAN single point with band energies (62 atoms, 120 k-points, bands at 292 k-points): 3.4 min on 16 vCPUs (AMD EPYC).", "Together these used 2.3 vCPU-hours."]}}